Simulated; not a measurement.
{"formula": "V2S3", "space_group": "P2_1/c", "property": "magnetic ground state among collinear orders", "method": {"name": "r²SCAN", "program": "dft", "known_error": "On metals of V to Ni other than oxides and halides in our tests, it told rightly whether a magnet has a net moment or is an antiferromagnet in 82 of 96, made strong magnets' net moments 14% too large on average, and gave moments to 13 of 22 that have no magnetic order. Its competing phases and elements may have used any of our builds. Put on one zero, their energies agreed within 0.13 meV per atom in nine of ten, but about one magnetic run in fifty ended in another state."}, "notes": ["The moments are spins alone, and a site's is that within a sphere whose radius is about 0.4 of its atom's shortest bond.", "A label such as V2 counts that element's sites, in the structure's order.", "Plain r²SCAN's moments in the antiferromagnetic metals that we tested were about right where the measured ones are large, but 1 to 2 μB too high where those are about 2 μB or less. Plain r²SCAN also gives moments, small or large, to many metals that have no magnetic order.", "Without a U, r²SCAN can turn an insulating sulfide or selenide with moments into a metal, as r²SCAN did GaV₄S₈ in our tests, though most such metals had no gap in HSE06 either.", "r²SCAN's large moments on V made several metals' volumes over 5% too large in our tests."], "caution": "Some of these results are doubtful; see the notes after them.", "values": {"magnetic_order": "antiferromagnetic", "kind_of_order_is_decided_in_this_method": false, "net_moment_μB_per_formula_unit": 0.0, "site_moments_μB": {"V2": [1.64, -1.64], "V4": [1.75, -1.75], "V1": [1.5, -1.5], "V3": [1.51, -1.51], "S2": [0.04, -0.04], "S5": [0.07, -0.07], "S3": [0.04, -0.04], "S4": [0.07, -0.07], "S6": [0.09, -0.09]}, "list_of_orders": [{"order": "parallel spins", "energy_meV_per_magnetic_atom": 0}, {"order": "the ground state's order (spins opposed in none of the V–V pairs at 3.04 Å, 1/3 at 3.48 Å, 1/3 at 3.51 Å and 1/3 at 4.47 Å)", "energy_meV_per_magnetic_atom": 9.4}, {"order": "spins opposed in none of the V–V pairs at 3.04 Å, 1/3 at 3.48 Å, 2/3 at 3.51 Å and 1/3 at 4.47 Å", "energy_meV_per_magnetic_atom": 22}, {"order": "spins opposed in none of the V–V pairs at 3.04 Å, all at 3.48 Å, none at 3.51 Å and all at 4.47 Å", "energy_meV_per_magnetic_atom": 30}, {"order": "spins opposed in all of the V–V pairs at 3.04 Å, half at 3.48 Å, all at 3.51 Å and half at 4.47 Å", "energy_meV_per_magnetic_atom": 40}]}, "structure": {"cell": {"a": 5.995, "b": 10.081, "c": 11.4, "beta": 90.04}, "sites": [["V", "4e", 0.2316, 0.0828, 0.4886], ["V", "4e", 0.2362, 0.7466, 0.4986], ["V", "4e", 0.2426, 0.0761, 0.008], ["V", "4e", 0.261, 0.0838, 0.7468], ["S", "4e", 0.0755, 0.586, 0.8722], ["S", "4e", 0.0861, 0.2441, 0.8743], ["S", "4e", 0.0872, 0.5817, 0.3725], ["S", "4e", 0.4121, 0.5797, 0.1151], ["S", "4e", 0.4168, 0.247, 0.6156], ["S", "4e", 0.4214, 0.5863, 0.6225]], "relaxed_in": "r²SCAN", "starting_structure": "a guess, made by putting other elements into another crystal's structure, and relaxing or resizing it with learned potentials"}, "ground_state": {"method": "r²SCAN", "program": "dft", "energy_above_hull_meV_per_atom": 18}, "notes_on_the_results": {"notes": ["By their coarse meshes of k-points, the list's energies can be several meV off.", "The crystal's relaxation began in space group P-31c with 20 atoms in the primitive cell, and didn't keep that symmetry.", "The magnetic order is undecided, since the states that were compared may fill their orbitals differently. The values are for the one that ends lowest. Spins are parallel out to 2.98 Å, and opposed in all of the V1–V1 pairs at 3.25 Å and in none of the V2–V3 pairs at 3.26 Å. The spins form (100) layers 3.0 Å apart, two up and two down.", "This is the lowest state found from 14 collinear starts. The list's distances and energies, per V, are from rougher runs with fewer k-points, on the structure relaxed from parallel spins. With the two compared states relaxed and with the full k-points, this state lies 29 meV per V below parallel spins. The list leaves out further states, from +34 up.", "This order ends lower than in the list, after a relaxation that strains the crystal by up to 3.4% and shifts atoms by up to 0.17 Å.", "This order drops a symmetry axis through the V ions, whose partly filled d level can then take a filling of its orbitals that parallel spins may have missed. So its difference from parallel spins may not be a coupling of the spins, and the order is in doubt."]}}